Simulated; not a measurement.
{"material": "P-6m2 NbN(10-10) on Cmc2₁ BaZnF₄(010)", "family": "metals on semiconductors and insulators", "design": {"substrate": "BaZnF4", "film": "NbN P-6m2", "fit": 1}, "method": "One abrupt interface between two stoichiometric slabs in vacuum, at 0 K, with the film strained to the substrate. Indices are on the axes of each space group's standard setting. Each crystal was relaxed beforehand in r²SCAN+rVV10 in VASP. The learned potential PET-MAD ranked its faces and endings, and with D3 chose the arrangement, and but for magnetic metals and some other magnets set the film's thinning and inner displacements and each slab's far face, which DFT holds as they are. r²SCAN+rVV10 in our DFT code (PAW, 480 eV, dipole correction) relaxed up to 6 Å on each side of the interface, and the same atoms of each slab alone, for up to three pairs of endings. The values are those of the pair with the highest work of separation less the cost of its two cuts, which is the potential's less what the bare slabs gain in DFT. Band edges are those of the unstrained bulk crystals in HSE06, plus any spin–orbit shift from r²SCAN in VASP, lined up by the atoms' potentials in each slab's middle, and followed to the interface along any field there.", "check_against_measurements": {"summary": "The barriers were compared with published measurements on 249 pairs, whatever face was measured and with a pair's two barriers related by its measured gap, and were 0.45 eV off for electrons and 0.53 for holes (root mean square), with the largest misses on wide gaps. Their differences between two substrates under one metal beat predicting none, though for electrons only narrowly without the gaps of over 5 eV, but those between two metals on one substrate didn't: they were 0.44 eV off against 0.38, though 70% of those measured at 0.2 eV or more had the right sign. The works were compared with those of 62 pairs, mostly from liquid drops on ceramics or glass and then raised by 28% (the median by which the solid metals' calculated surface energies exceed their liquids' measured surface tensions), and were 0.76 J/m² too high on average, most of all on nitrides, SiC and diamond, and their differences were worse than predicting none (1.04 against 0.54 J/m²). The dipole is unchecked. Where two metals' barriers were calculated to differ by 0.65 eV or more, the measured difference was typically a third of that, so a ranking of metals is the calculation's, and may not hold in real contacts. The 25 electron barriers that were calculated at 0.6 eV or less, with 1.5 eV or more for holes, were 0.5 eV too low on average. About a fifth of the library was added after this comparison: most of its magnets, ordered alloys and semimetals, every crystal of over 24 atoms, and those with Pr, Nd or a noble gas. Eleven electron barriers with those metals, seven of them Cr's, were then 0.77 eV off, or 0.43 without Cr on BN, which was 2.2 eV too low. Three more were stopped unfinished.", "properties": {"electron barrier": {"bar": "missed, with an error in a change of substrate of 0.63 eV, against a bar of 0.40 and 1.31 for predicting no change", "least_change_taken_as_resolved": "0.65 eV"}, "hole barrier": {"bar": "missed, with an error in a change of substrate of 0.80 eV, against a bar of 0.40 and 1.71 for predicting no change", "least_change_taken_as_resolved": "0.8 eV"}}, "failed": {"a barrier's change between two metals on one substrate": "an error of 0.44 eV, against a bar of 0.40 and 0.38 for predicting no change", "work of separation": "an error in a change of 1.04 J/m², against a bar of 0.45 and 0.54 for predicting no change"}}, "warnings": ["Nothing tests how far the two crystals would react in time, or whether this interface could be grown. Other faces, endings or oxygen contents can give very different values."], "caution": "Some of these results are doubtful; see the notes after them.", "substrate": {"formula": "BaZnF4", "space_group": "Cmc2_1", "lattice_lengths_A": [4.213, 14.326, 5.765], "face": "(010)", "cells_in_the_ending": 1, "outer_planes_before_relaxing": "F, F at 0.4 Å, Ba at 0.8 Å, ZnF at 1.7 Å", "on_the_relaxed_bare_face": "each element's outermost atom lies at a depth of 0.0 Å for F, 0.9 Å for Ba and 1.4 Å for Zn", "hse06_gap_eV": 7.17, "r2scan_rvv10_gap_without_spin_orbit_coupling_eV": 5.39, "spin_orbit_coupling_included": true, "bare_ionisation_energy_eV": 9.12, "bare_electron_affinity_eV": 1.95}, "film": {"formula": "NbN", "space_group": "P-6m2", "lattice_lengths_A": [2.948, 2.948, 2.873], "face": "(10-10)", "cells_in_the_ending": 1, "outer_planes_before_relaxing": "N, Nb at 0.9 Å, N at 2.6 Å", "on_the_relaxed_bare_face": "each element's outermost atom lies at a depth of 0.0 Å for N and 0.6 Å for Nb", "note": "The lattice lengths are the unstrained crystal's, and the bare levels the strained film's.", "bare_work_function_eV": 5.6}, "fit": "6 cells of NbN(10-10) on 2 of BaZnF₄(010), with [1-210] along [001], in 48.6 Å² and 132 atoms; the film is strained by −2.2% and −2.2% in the plane and +1.3% along its normal", "values": {"electron_barrier_eV": 2.69, "hole_barrier_eV": 4.48, "work_of_separation_J_per_m2": 0.58, "shortest_distance_across_A": 2.43, "interface_dipole_eV": 0.96}, "standard_errors": {}, "definitions": {"electron_barrier_eV": "The substrate's conduction edge less the Fermi level.", "hole_barrier_eV": "The Fermi level less the substrate's valence edge.", "work_of_separation_J_per_m2": "The energy to part the interface into two relaxed slabs, with the film still strained.", "shortest_distance_across_A": "The shortest distance between an atom of the substrate and one of the film.", "interface_dipole_eV": "How far joining raises the film's levels against the substrate's, from where a common vacuum level puts them."}, "search": ["the learned potential PET-MAD, with D3's dispersion, relaxed 32 placings, and has a work of separation of 0.60 J/m² for this one", "BaZnF₄ ends, before relaxing and in one cell of its face, in F, F at 0.4 Å, Ba at 0.8 Å, ZnF at 1.7 Å", "NbN ends, before relaxing and in one cell of its face, in N, Nb at 0.9 Å, N at 2.6 Å"], "other_endings": [], "bonding": "shortest distance across 2.43 Å (Nb–F, the film's atom first); contacts within 1.17 times their covalent radii and 0.7 Å of both atoms' shortest: Nb–F 4.1 per nm² at 2.43 Å, N–Ba 6.2 per nm² at 2.97–3.04 Å, Nb–Ba 2.1 per nm² at 3.70 Å", "structure": {"cell_A": [[0.0, 5.765, 0.0], [-8.426, 0.0, 0.0], [0.0, 0.0, 46.08]], "symbols": "F F Ba Zn F F F F Zn Ba F F F F Ba Zn F F F F Zn Ba F F F F Ba Zn F F F F Zn Ba F F F F Ba Zn F F F F Zn Ba F F F F Ba Zn F F F F Zn Ba F F F F Ba Zn F F F F Zn Ba F F Nb N Nb N Nb N Nb N Nb N Nb N Nb N Nb N Nb N Nb N Nb N Nb N Nb N Nb N Nb N Nb N Nb N Nb N Nb N Nb N Nb N Nb N Nb N Nb N Nb N Nb N Nb N Nb N Nb N Nb N", "substrate_atoms": 72, "positions_from_the_learned_potential_A": [[-2.11, 4.34, 6.6], [-2.11, 1.53, 7.02], [-0.0, 2.94, 7.54], [-2.11, 5.64, 8.03], [-8.42, 5.59, 8.29], [-2.11, 3.82, 9.12], [-2.11, 0.86, 9.78], [-8.42, 2.65, 10.52], [-2.11, 2.68, 10.72], [-0.0, 5.75, 11.5], [-2.11, 4.24, 11.89], [-2.11, 1.48, 12.29], [-4.21, 4.36, 13.72], [-0.0, 1.35, 14.12], [-2.11, 2.87, 14.51], [-0.0, 5.56, 15.31], [-2.11, 5.52, 15.48], [-0.0, 3.7, 16.19], [-4.21, 0.81, 16.99], [-2.11, 2.64, 17.7], [-4.21, 2.67, 17.87], [-2.11, 5.75, 18.66], [-0.0, 4.24, 19.05], [-0.0, 1.48, 19.46], [-2.11, 4.36, 20.88], [-2.11, 1.35, 21.29], [-0.0, 2.88, 21.62], [-2.07, 5.56, 22.45], [-0.0, 5.55, 22.6], [-2.01, 3.77, 23.43], [-2.0, 0.91, 24.12], [-4.22, 2.69, 24.65], [-2.14, 2.69, 25.13], [-4.22, 5.64, 25.42], [-2.16, 4.33, 26.13], [-2.55, 1.47, 26.63], [-6.32, 4.34, 6.6], [-6.32, 1.53, 7.02], [-4.22, 2.94, 7.54], [-6.32, 5.64, 8.03], [-4.21, 5.59, 8.29], [-6.32, 3.82, 9.12], [-6.32, 0.86, 9.78], [-4.21, 2.65, 10.52], [-6.32, 2.68, 10.72], [-4.21, 5.75, 11.5], [-6.32, 4.24, 11.89], [-6.32, 1.48, 12.29], [-8.43, 4.36, 13.72], [-4.21, 1.35, 14.12], [-6.32, 2.87, 14.51], [-4.21, 5.56, 15.31], [-6.32, 5.52, 15.48], [-4.21, 3.7, 16.19], [-8.43, 0.81, 16.99], [-6.32, 2.64, 17.7], [-8.43, 2.67, 17.87], [-6.32, 5.75, 18.66], [-4.21, 4.24, 19.05], [-4.21, 1.48, 19.46], [-6.32, 4.36, 20.88], [-6.32, 1.35, 21.29], [-4.21, 2.88, 21.65], [-6.36, 5.56, 22.44], [-4.21, 5.54, 22.65], [-6.42, 3.77, 23.44], [-6.43, 0.91, 24.12], [-0.0, 2.6, 25.21], [-6.29, 2.69, 25.13], [-0.0, 5.7, 25.78], [-6.27, 4.33, 26.14], [-5.89, 1.46, 26.63], [-0.01, 4.35, 39.48], [-1.42, 2.91, 38.59], [-0.01, 2.91, 36.9], [-1.42, 1.47, 36.03], [-0.01, 4.36, 34.31], [-1.42, 2.92, 33.44], [-0.01, 2.91, 31.75], [-1.43, 1.47, 30.88], [-0.01, 1.48, 29.19], [-1.38, 2.93, 28.54], [-0.01, 1.47, 39.48], [-1.42, 0.03, 38.59], [-0.01, 0.03, 36.9], [-1.42, 4.36, 36.03], [-0.01, 1.47, 34.31], [-1.42, 0.03, 33.44], [-0.01, 0.03, 31.75], [-1.43, 4.36, 30.89], [-0.01, 4.34, 29.19], [-1.36, 0.01, 28.49], [-2.82, 4.35, 39.48], [-4.23, 2.91, 38.59], [-2.82, 2.91, 36.9], [-4.23, 1.47, 36.03], [-2.82, 4.36, 34.31], [-4.22, 2.92, 33.44], [-2.83, 2.9, 31.71], [-4.22, 1.47, 30.8], [-2.81, 1.48, 28.96], [-4.22, 2.95, 28.44], [-2.82, 1.47, 39.48], [-4.23, 0.03, 38.59], [-2.82, 0.03, 36.9], [-4.23, 4.36, 36.03], [-2.82, 1.47, 34.31], [-4.22, 0.03, 33.44], [-2.83, 0.04, 31.71], [-4.22, 4.36, 30.83], [-2.81, 4.35, 29.09], [-4.22, 5.75, 28.39], [-5.63, 4.35, 39.48], [-7.04, 2.91, 38.59], [-5.63, 2.91, 36.9], [-7.03, 1.47, 36.03], [-5.63, 4.36, 34.31], [-7.03, 2.92, 33.44], [-5.62, 2.9, 31.71], [-7.02, 1.47, 30.88], [-5.64, 1.48, 28.96], [-7.07, 2.93, 28.54], [-5.63, 1.47, 39.48], [-7.04, 0.03, 38.59], [-5.63, 0.03, 36.9], [-7.03, 4.36, 36.03], [-5.63, 1.47, 34.31], [-7.03, 0.03, 33.44], [-5.62, 0.04, 31.71], [-7.02, 4.36, 30.89], [-5.64, 4.35, 29.09], [-7.09, 0.01, 28.49]], "relaxed_positions_A": [[-2.11, 4.34, 6.6], [-2.11, 1.53, 7.02], [-0.0, 2.94, 7.54], [-2.11, 5.64, 8.03], [-8.42, 5.59, 8.29], [-2.11, 3.82, 9.12], [-2.11, 0.86, 9.78], [-8.42, 2.65, 10.52], [-2.11, 2.68, 10.72], [0.0, 5.75, 11.5], [-2.11, 4.24, 11.89], [-2.11, 1.48, 12.29], [-4.21, 4.36, 13.72], [0.0, 1.35, 14.12], [-2.11, 2.87, 14.51], [0.0, 5.56, 15.31], [-2.11, 5.52, 15.48], [0.0, 3.7, 16.19], [-4.21, 0.81, 16.99], [-2.11, 2.64, 17.7], [-4.21, 2.67, 17.87], [-2.11, 5.75, 18.66], [0.0, 4.24, 19.05], [0.0, 1.48, 19.46], [-2.11, 4.36, 20.88], [-2.11, 1.35, 21.29], [-0.0, 2.86, 21.68], [-2.07, 5.56, 22.45], [-0.0, 5.54, 22.56], [-2.02, 3.76, 23.41], [-2.0, 0.92, 24.09], [-4.22, 2.68, 24.62], [-2.14, 2.69, 25.13], [-4.22, 5.67, 25.44], [-2.16, 4.35, 26.11], [-2.51, 1.47, 26.61], [-6.32, 4.34, 6.6], [-6.32, 1.53, 7.02], [-4.22, 2.94, 7.54], [-6.32, 5.64, 8.03], [-4.21, 5.59, 8.29], [-6.32, 3.82, 9.12], [-6.32, 0.86, 9.78], [-4.21, 2.65, 10.52], [-6.32, 2.68, 10.72], [-4.21, 5.75, 11.5], [-6.32, 4.24, 11.89], [-6.32, 1.48, 12.29], [-8.43, 4.36, 13.72], [-4.21, 1.35, 14.12], [-6.32, 2.87, 14.51], [-4.21, 5.56, 15.31], [-6.32, 5.52, 15.48], [-4.21, 3.7, 16.19], [-8.43, 0.81, 16.99], [-6.32, 2.64, 17.7], [-8.43, 2.67, 17.87], [-6.32, 5.75, 18.66], [-4.21, 4.24, 19.05], [-4.21, 1.48, 19.46], [-6.32, 4.36, 20.88], [-6.32, 1.35, 21.29], [-4.21, 2.87, 21.71], [-6.36, 5.56, 22.45], [-4.21, 5.54, 22.64], [-6.41, 3.76, 23.41], [-6.43, 0.92, 24.09], [-0.0, 2.62, 25.13], [-6.29, 2.69, 25.13], [-0.0, 5.73, 25.78], [-6.27, 4.34, 26.11], [-5.92, 1.46, 26.61], [-0.01, 4.35, 39.52], [-1.42, 2.91, 38.63], [-0.01, 2.91, 36.94], [-1.41, 1.47, 36.07], [-0.01, 4.35, 34.35], [-1.41, 2.91, 33.48], [-0.01, 2.91, 31.78], [-1.42, 1.47, 30.9], [-0.01, 1.48, 29.2], [-1.38, 2.93, 28.55], [-0.01, 1.47, 39.52], [-1.42, 0.03, 38.63], [-0.01, 0.03, 36.94], [-1.41, 4.35, 36.07], [-0.01, 1.47, 34.35], [-1.41, 0.03, 33.48], [-0.01, 0.03, 31.78], [-1.42, 4.35, 30.91], [-0.01, 4.35, 29.21], [-1.36, 0.01, 28.5], [-2.82, 4.35, 39.52], [-4.22, 2.91, 38.63], [-2.82, 2.91, 36.94], [-4.22, 1.47, 36.07], [-2.82, 4.35, 34.35], [-4.22, 2.91, 33.48], [-2.82, 2.91, 31.74], [-4.22, 1.47, 30.83], [-2.81, 1.47, 29.02], [-4.22, 2.94, 28.46], [-2.82, 1.47, 39.52], [-4.22, 0.03, 38.63], [-2.82, 0.03, 36.94], [-4.22, 4.35, 36.07], [-2.82, 1.47, 34.35], [-4.22, 0.03, 33.48], [-2.82, 0.04, 31.74], [-4.22, 4.35, 30.87], [-2.81, 4.35, 29.11], [-4.22, 5.76, 28.41], [-5.63, 4.35, 39.52], [-7.03, 2.91, 38.63], [-5.63, 2.91, 36.94], [-7.03, 1.47, 36.07], [-5.63, 4.35, 34.35], [-7.03, 2.91, 33.48], [-5.62, 2.91, 31.74], [-7.02, 1.47, 30.9], [-5.63, 1.47, 29.02], [-7.07, 2.93, 28.54], [-5.63, 1.47, 39.52], [-7.03, 0.03, 38.63], [-5.63, 0.03, 36.94], [-7.03, 4.35, 36.07], [-5.63, 1.47, 34.35], [-7.03, 0.03, 33.48], [-5.62, 0.04, 31.74], [-7.02, 4.35, 30.91], [-5.63, 4.35, 29.11], [-7.08, 0.01, 28.5]], "largest_force_eV_per_A": 0.046}, "notes_on_the_results": {"known_limit": "Against measurements of liquid metals on crystals with a gap, this method's works of separation did worse than predicting no change. They are those of ideal, clean faces, and can be many times the measured ones, above all on diamond, SiC and nitrides. Our DFT code often warns that a k-mesh, which is shifted off Γ, lacks the crystal's symmetry. For 107 bulk crystals with that warning, the HSE06 gaps were within 0.1 eV of VASP's. Its effect on the slabs is untested. "}, "run_times": ["structure search with the learned potential PET-MAD and D3 (132 atoms): 259 s on 16 vCPUs (AMD EPYC).", "r²SCAN+rVV10 potentials and edges of a bulk crystal in our DFT code (12 atoms): 6 s on 16 vCPUs (AMD EPYC).", "HSE06 band edges of a bulk crystal in our DFT code (12 atoms): 31 s on 16 vCPUs (Intel Xeon).", "r²SCAN+rVV10 relaxation of a slab in our DFT code, 3 runs (60 to 132 atoms): 37 to 510 s each on 16 vCPUs (AMD EPYC).", "r²SCAN+rVV10 single point of a slab in our DFT code, 3 runs (60 to 132 atoms): 40 to 213 s each on 16 vCPUs (AMD EPYC)."]}